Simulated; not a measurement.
{"material": "P4₂/mnm RuO₂(100) on Pnnm FeP₂(010)", "family": "metals on semiconductors and insulators", "design": {"substrate": "FeP2", "film": "RuO2", "fit": 1}, "method": "One abrupt interface between two stoichiometric slabs in vacuum, at 0 K, with the film strained to the substrate. Each crystal was relaxed beforehand in r²SCAN+rVV10 in VASP. The learned potential PET-MAD ranked its faces and endings, and with D3 chose the arrangement, and but for a ferromagnet set the film's thinning and inner displacements and each slab's far face, which DFT holds as they are. r²SCAN+rVV10 in our DFT code (PAW, 480 eV, dipole correction) relaxed up to 6 Å on each side of the interface, and the same atoms of each slab alone, for up to three pairs of endings. The values are those of the pair with the highest work of separation less what its two cuts cost in the potential. Band edges are those of the unstrained bulk crystals in HSE06, plus any spin–orbit shift from r²SCAN in VASP, lined up by the atoms' potentials in each slab's middle, and followed to the interface along any field there.", "check_against_measurements": {"summary": "The barriers were compared with published measurements on 249 pairs, whatever face was measured and with a pair's two barriers related by its measured gap, and were 0.45 eV off for electrons and 0.53 for holes (root mean square), with the largest misses on wide gaps. Their differences between two substrates under one metal beat predicting none, though for electrons only narrowly without the gaps of over 5 eV, but those between two metals on one substrate didn't: they were 0.44 eV off against 0.38, though 70% of those measured at 0.2 eV or more had the right sign. The works were compared with those of 62 pairs, mostly from liquid drops on ceramics or glass and then raised by 28% (the median by which the solid metals' calculated surface energies exceed their liquids' measured surface tensions), and were 0.76 J/m² too high on average, most of all on nitrides, SiC and diamond, and their differences were worse than predicting none (1.04 against 0.54 J/m²). The dipole is unchecked. Where two metals' barriers were calculated to differ by 0.65 eV or more, the measured difference was typically a third of that, so a ranking of metals is the calculation's, and may not hold in real contacts. The 25 electron barriers that were calculated at 0.6 eV or less, with 1.5 eV or more for holes, were 0.5 eV too low on average. About a fifth of the library was added after this comparison: most of its magnets, ordered alloys and semimetals, every crystal of over 24 atoms, and those with Pr, Nd or a noble gas. Eleven electron barriers with those metals, seven of them Cr's, were then 0.77 eV off, or 0.43 without Cr on BN, which was 2.2 eV too low. Three more were stopped unfinished.", "properties": {"electron barrier": {"bar": "missed, with an error in a change of substrate of 0.63 eV, against a bar of 0.40 and 1.31 for predicting no change", "least_change_taken_as_resolved": "0.65 eV"}, "hole barrier": {"bar": "missed, with an error in a change of substrate of 0.80 eV, against a bar of 0.40 and 1.71 for predicting no change", "least_change_taken_as_resolved": "0.8 eV"}}, "failed": {"a barrier's change between two metals on one substrate": "an error of 0.44 eV, against a bar of 0.40 and 0.38 for predicting no change", "work of separation": "an error in a change of 1.04 J/m², against a bar of 0.45 and 0.54 for predicting no change"}}, "warnings": ["Nothing tests whether the two crystals would react, or whether this interface could be grown. Other faces, endings or oxygen contents can give very different values."], "caution": "Some of these results are doubtful; see the notes after them.", "substrate": {"formula": "FeP2", "space_group": "Pnnm", "lattice_lengths_A": [4.918, 5.621, 2.711], "face": "(010)", "cells_in_the_ending": 1, "outer_planes_before_relaxing": "P, Fe at 0.7 Å, P at 1.5 Å, P at 2.8 Å", "hse06_gap_eV": 1.61, "spin_orbit_coupling_included": false, "bare_ionisation_energy_eV": 6.49, "bare_electron_affinity_eV": 4.88}, "film": {"formula": "RuO2", "space_group": "P4_2/mnm", "lattice_lengths_A": [4.469, 4.469, 3.11], "face": "(100)", "cells_in_the_ending": 1, "outer_planes_before_relaxing": "O, Ru at 0.9 Å, O at 1.7 Å, O at 2.2 Å", "bare_work_function_eV": 5.86}, "fit": "5 cells of RuO₂(100) on 5 of FeP₂(010), with [012] along [10-2], in 66.7 Å² and 210 atoms; the film is strained by +0.5% and −4.6% in the plane and +2.4% along its normal", "values": {"electron_barrier_eV": 0.31, "hole_barrier_eV": 1.3, "work_of_separation_J_per_m2": 2.18, "shortest_distance_across_A": 1.56, "interface_dipole_eV": 0.67}, "standard_errors": {"electron_barrier_eV": 0.2, "hole_barrier_eV": 0.2}, "definitions": {"electron_barrier_eV": "The substrate's conduction edge less the Fermi level.", "hole_barrier_eV": "The Fermi level less the substrate's valence edge.", "work_of_separation_J_per_m2": "The energy to part the interface into two relaxed slabs, with the film still strained.", "shortest_distance_across_A": "The shortest distance between an atom of the substrate and one of the film.", "interface_dipole_eV": "How far joining raises the film's levels against the substrate's, from where a common vacuum level puts them.", "standard_errors": "Rough allowances for tied endings, a field in a slab or charge in r²SCAN's bands. They aren't statistical, and leave out the method's own error."}, "search": ["the learned potential PET-MAD, with D3's dispersion, relaxed 32 placings, and has a work of separation of 2.38 J/m² for this one", "FeP₂ ends, before relaxing and in one cell of its face, in P, Fe at 0.7 Å, P at 1.5 Å, P at 2.8 Å", "RuO₂ ends, before relaxing and in one cell of its face, in O, Ru at 0.9 Å, O at 1.7 Å, O at 2.2 Å"], "other_endings": [], "bonding": "shortest distance across 1.56 Å (O–P, the film's atom first); contacts within 1.17 times their covalent radii and 0.7 Å of both atoms' shortest: O–P 4.5 per nm² at 1.56–1.58 Å, O–Fe 3.0 per nm² at 2.02–2.17 Å, Ru–P 3.0 per nm² at 2.24–2.35 Å, Ru–Fe 1.5 per nm² at 3.08 Å", "structure": {"cell_A": [[-5.422, 4.918, 0.0], [-8.132, -4.918, 0.0], [0.0, 0.0, 50.4]], "symbols": "P Fe P P Fe P P Fe P P Fe P P Fe P P Fe P P Fe P P Fe P P Fe P P Fe P P Fe P P Fe P P Fe P P Fe P P Fe P P Fe P P Fe P P Fe P P Fe P P Fe P P Fe P P Fe P P Fe P P Fe P P Fe P P Fe P P Fe P P Fe P P Fe P P Fe P P Fe P P Fe P P Fe P P Fe P P Fe P P Fe P P Fe P P Fe P P Fe P P Fe P O Ru O O Ru O O Ru O O Ru O O Ru O O Ru O O Ru O O Ru O O Ru O O Ru O O Ru O O Ru O O Ru O O Ru O O Ru O O Ru O O Ru O O Ru O O Ru O O Ru O O Ru O O Ru O O Ru O O Ru O O Ru O O Ru O O Ru O O Ru O O Ru O O Ru O", "substrate_atoms": 120, "positions_from_the_learned_potential_A": [[-5.42, -0.81, 7.34], [-4.07, -2.38, 8.17], [-10.84, 0.9, 8.78], [-4.07, -1.61, 10.16], [-10.84, 0.01, 10.87], [-9.49, 1.61, 11.6], [-5.42, -0.84, 12.93], [-9.49, 2.46, 13.66], [-10.84, 0.84, 14.4], [-4.07, -1.62, 15.74], [-10.84, -0.0, 16.47], [-9.49, 1.62, 17.21], [-5.42, -0.84, 18.55], [-9.49, 2.46, 19.28], [-10.84, 0.84, 20.02], [-4.07, -1.62, 21.36], [-10.84, -0.0, 22.09], [-9.49, 1.62, 22.83], [-5.41, -0.84, 24.15], [-9.48, 2.45, 24.89], [-10.84, 0.85, 25.6], [-4.01, -1.56, 26.92], [-10.85, 0.06, 27.59], [-9.47, 1.62, 28.22], [-2.71, -0.81, 7.34], [-6.78, 2.54, 8.17], [-8.13, 0.9, 8.78], [-6.78, 3.31, 10.16], [-8.13, 0.01, 10.87], [-6.78, 1.61, 11.6], [-2.71, -0.84, 12.93], [-6.78, 2.46, 13.66], [-8.13, 0.84, 14.4], [-6.78, 3.3, 15.74], [-8.13, -0.0, 16.47], [-6.78, 1.62, 17.21], [-2.71, -0.84, 18.55], [-6.78, 2.46, 19.28], [-8.13, 0.84, 20.02], [-6.78, 3.3, 21.36], [-8.13, -0.0, 22.09], [-6.78, 1.62, 22.83], [-2.7, -0.85, 24.16], [-6.78, 2.44, 24.92], [-8.12, 0.82, 25.64], [-6.79, 3.29, 27.09], [-8.18, -0.04, 27.71], [-6.78, 1.52, 28.48], [-5.42, 4.11, 7.34], [-4.07, 2.54, 8.17], [-5.42, 0.9, 8.78], [-4.07, 3.31, 10.16], [-5.42, 0.01, 10.87], [-4.07, 1.61, 11.6], [-5.42, 4.08, 12.93], [-4.07, 2.46, 13.66], [-5.42, 0.84, 14.4], [-4.07, 3.3, 15.74], [-5.42, -0.0, 16.47], [-4.07, 1.62, 17.21], [-5.42, 4.08, 18.55], [-4.07, 2.46, 19.28], [-5.42, 0.84, 20.02], [-4.07, 3.3, 21.36], [-5.42, -0.0, 22.09], [-4.07, 1.62, 22.83], [-5.44, 4.08, 24.16], [-4.07, 2.48, 24.86], [-5.42, 0.83, 25.6], [-4.09, 3.43, 26.83], [-5.35, 0.03, 27.64], [-4.04, 1.76, 28.15], [-10.84, -0.81, 7.34], [-9.49, -2.38, 8.17], [-2.71, 0.9, 8.78], [-9.49, -1.61, 10.16], [-2.71, 0.01, 10.87], [-9.49, -3.31, 11.6], [-10.84, -0.84, 12.93], [-9.49, -2.46, 13.66], [-2.71, 0.84, 14.4], [-9.49, -1.62, 15.74], [-2.71, -0.0, 16.47], [-9.49, -3.3, 17.21], [-10.84, -0.84, 18.55], [-9.49, -2.46, 19.28], [-2.71, 0.84, 20.02], [-9.49, -1.62, 21.36], [-2.71, -0.0, 22.09], [-9.49, -3.3, 22.83], [-10.84, -0.84, 24.14], [-9.49, -2.46, 24.88], [-2.7, 0.85, 25.6], [-9.52, -1.61, 26.94], [-2.72, 0.08, 27.6], [-9.54, -3.28, 28.4], [-8.13, -0.81, 7.34], [-6.78, -2.38, 8.17], [-8.13, -4.02, 8.78], [-6.78, -1.61, 10.16], [-8.13, -4.91, 10.87], [-6.78, -3.31, 11.6], [-8.13, -0.84, 12.93], [-6.78, -2.46, 13.66], [-8.13, -4.08, 14.4], [-6.78, -1.62, 15.74], [0.0, 0.0, 16.47], [-6.78, -3.3, 17.21], [-8.13, -0.84, 18.55], [-6.78, -2.46, 19.28], [-8.13, -4.08, 20.02], [-6.78, -1.62, 21.36], [0.0, 0.0, 22.09], [-6.78, -3.3, 22.83], [-8.13, -0.84, 24.16], [-6.78, -2.45, 24.89], [-8.15, -4.07, 25.62], [-6.75, -1.57, 26.93], [-8.17, -4.87, 27.65], [-6.81, -3.3, 28.28], [-2.74, 1.99, 43.06], [-3.02, 0.41, 42.08], [-4.27, 1.69, 41.23], [-1.81, 0.71, 40.68], [-9.33, -2.55, 39.78], [-4.4, 0.08, 38.88], [-2.5, 2.04, 38.38], [-3.09, 0.39, 37.49], [-4.19, 1.72, 36.55], [-1.75, 0.73, 36.13], [-9.33, -2.56, 35.21], [-4.4, 0.07, 34.28], [-2.49, 2.0, 33.78], [-3.11, 0.37, 32.84], [-4.32, 1.63, 32.02], [-1.77, 0.78, 31.33], [-8.98, -2.51, 30.48], [-5.01, -0.21, 29.51], [-7.07, 1.01, 43.06], [-7.36, -0.57, 42.08], [-8.61, 0.71, 41.23], [-6.14, -0.27, 40.68], [-5.54, 1.38, 39.78], [-8.73, -0.91, 38.88], [-6.84, 1.06, 38.38], [-7.42, -0.59, 37.49], [-8.52, 0.73, 36.55], [-6.09, -0.26, 36.13], [-5.51, 1.41, 35.18], [-8.73, -0.91, 34.36], [-6.85, 1.15, 33.79], [-7.45, -0.55, 32.99], [-8.56, 0.77, 32.07], [-6.34, -0.24, 31.48], [-5.65, 1.38, 30.54], [-8.64, -0.75, 29.58], [-11.41, 0.03, 43.06], [-11.7, -1.56, 42.08], [-12.95, -0.28, 41.23], [-10.48, -1.25, 40.68], [-9.88, 0.4, 39.78], [-4.94, 3.03, 38.88], [-11.17, 0.07, 38.38], [-11.76, -1.57, 37.49], [-12.86, -0.25, 36.55], [-10.42, -1.24, 36.13], [-9.86, 0.4, 35.2], [-4.91, 3.04, 34.27], [-11.15, 0.01, 33.79], [-3.61, 3.28, 32.82], [-12.84, -0.27, 31.92], [-10.44, -1.42, 31.33], [-9.79, 0.29, 30.73], [-4.29, 2.5, 29.52], [-2.19, -0.96, 43.06], [-7.9, 2.38, 42.08], [-3.73, -1.26, 41.23], [-6.69, 2.68, 40.68], [-6.08, 4.33, 39.78], [-9.27, 2.04, 38.88], [-1.96, -0.91, 38.38], [-7.96, 2.36, 37.49], [-3.65, -1.24, 36.55], [-6.63, 2.7, 36.13], [-6.05, 4.33, 35.2], [-9.28, 2.07, 34.28], [-1.92, -0.86, 33.8], [-7.99, 2.47, 32.85], [-3.79, -1.21, 31.87], [-6.68, 2.81, 31.39], [-6.04, 4.45, 30.6], [-9.32, 2.07, 29.74], [-6.53, -1.94, 43.06], [-6.82, -3.52, 42.08], [-8.07, -2.24, 41.23], [-5.6, -3.22, 40.68], [-5.0, -1.57, 39.78], [-8.19, -3.86, 38.88], [-6.29, -1.89, 38.38], [-6.88, -3.54, 37.49], [-7.98, -2.22, 36.55], [-5.54, -3.21, 36.13], [-4.97, -1.56, 35.2], [-8.19, -3.87, 34.33], [-6.31, -1.89, 33.86], [-6.88, -3.57, 32.97], [-8.01, -2.22, 32.16], [-10.95, 1.57, 31.66], [-5.24, -1.66, 30.72], [-6.93, -2.68, 29.73]], "relaxed_positions_A": [[-5.42, -0.81, 7.34], [-4.07, -2.38, 8.17], [-10.84, 0.9, 8.78], [-4.07, -1.61, 10.16], [-10.84, 0.01, 10.87], [-9.49, 1.61, 11.6], [-5.42, -0.84, 12.93], [-9.49, 2.46, 13.66], [-10.84, 0.84, 14.4], [-4.07, -1.62, 15.74], [-10.84, 0.0, 16.47], [-9.49, 1.62, 17.21], [-5.42, -0.84, 18.55], [-9.49, 2.46, 19.28], [-10.84, 0.84, 20.02], [-4.07, -1.62, 21.36], [-10.84, 0.0, 22.09], [-9.49, 1.62, 22.83], [-5.41, -0.85, 24.15], [-9.48, 2.45, 24.91], [-10.84, 0.85, 25.62], [-4.03, -1.57, 26.95], [-10.85, 0.08, 27.65], [-9.45, 1.6, 28.29], [-2.71, -0.81, 7.34], [-6.78, 2.54, 8.17], [-8.13, 0.9, 8.78], [-6.78, 3.31, 10.16], [-8.13, 0.01, 10.87], [-6.78, 1.61, 11.6], [-2.71, -0.84, 12.93], [-6.78, 2.46, 13.66], [-8.13, 0.84, 14.4], [-6.78, 3.3, 15.74], [-8.13, 0.0, 16.47], [-6.78, 1.62, 17.21], [-2.71, -0.84, 18.55], [-6.78, 2.46, 19.28], [-8.13, 0.84, 20.02], [-6.78, 3.3, 21.36], [-8.13, 0.0, 22.09], [-6.78, 1.62, 22.83], [-2.7, -0.86, 24.17], [-6.78, 2.44, 24.93], [-8.12, 0.82, 25.66], [-6.78, 3.28, 27.09], [-8.17, -0.04, 27.71], [-6.78, 1.52, 28.53], [-5.42, 4.11, 7.34], [-4.07, 2.54, 8.17], [-5.42, 0.9, 8.78], [-4.07, 3.31, 10.16], [-5.42, 0.01, 10.87], [-4.07, 1.61, 11.6], [-5.42, 4.08, 12.93], [-4.07, 2.46, 13.66], [-5.42, 0.84, 14.4], [-4.07, 3.3, 15.74], [-5.42, 0.0, 16.47], [-4.07, 1.62, 17.21], [-5.42, 4.08, 18.55], [-4.07, 2.46, 19.28], [-5.42, 0.84, 20.02], [-4.07, 3.3, 21.36], [-5.42, 0.0, 22.09], [-4.07, 1.62, 22.83], [-5.44, 4.07, 24.17], [-4.07, 2.47, 24.88], [-5.42, 0.83, 25.61], [-4.08, 3.41, 26.88], [-5.36, 0.05, 27.65], [-4.04, 1.72, 28.19], [-10.84, -0.81, 7.34], [-9.49, -2.38, 8.17], [-2.71, 0.9, 8.78], [-9.49, -1.61, 10.16], [-2.71, 0.01, 10.87], [-9.49, -3.31, 11.6], [-10.84, -0.84, 12.93], [-9.49, -2.46, 13.66], [-2.71, 0.84, 14.4], [-9.49, -1.62, 15.74], [-2.71, 0.0, 16.47], [-9.49, -3.3, 17.21], [-10.84, -0.84, 18.55], [-9.49, -2.46, 19.28], [-2.71, 0.84, 20.02], [-9.49, -1.62, 21.36], [-2.71, 0.0, 22.09], [-9.49, -3.3, 22.83], [-10.84, -0.84, 24.15], [-9.49, -2.46, 24.9], [-2.7, 0.85, 25.61], [-9.52, -1.61, 26.97], [-2.71, 0.07, 27.62], [-9.54, -3.3, 28.46], [-8.13, -0.81, 7.34], [-6.78, -2.38, 8.17], [-8.13, -4.02, 8.78], [-6.78, -1.61, 10.16], [-8.13, -4.91, 10.87], [-6.78, -3.31, 11.6], [-8.13, -0.84, 12.93], [-6.78, -2.46, 13.66], [-8.13, -4.08, 14.4], [-6.78, -1.62, 15.74], [0.0, 0.0, 16.47], [-6.78, -3.3, 17.21], [-8.13, -0.84, 18.55], [-6.78, -2.46, 19.28], [-8.13, -4.08, 20.02], [-6.78, -1.62, 21.36], [0.0, 0.0, 22.09], [-6.78, -3.3, 22.83], [-8.13, -0.85, 24.17], [-6.78, -2.46, 24.9], [-8.15, -4.07, 25.64], [-6.76, -1.58, 26.96], [-8.17, -4.86, 27.69], [-6.82, -3.3, 28.33], [-2.75, 1.98, 43.12], [-3.04, 0.4, 42.13], [-4.29, 1.68, 41.28], [-1.82, 0.7, 40.74], [-9.35, -2.57, 39.84], [-4.41, 0.06, 38.94], [-2.51, 2.03, 38.44], [-3.1, 0.38, 37.54], [-4.2, 1.7, 36.61], [-1.76, 0.72, 36.18], [-9.33, -2.57, 35.27], [-4.39, 0.08, 34.32], [-2.48, 2.01, 33.85], [-3.11, 0.4, 32.91], [-4.32, 1.62, 32.06], [-1.78, 0.73, 31.44], [-9.0, -2.59, 30.52], [-4.97, -0.18, 29.62], [-7.09, 1.0, 43.12], [-7.37, -0.58, 42.13], [-8.62, 0.7, 41.28], [-6.16, -0.28, 40.74], [-5.55, 1.37, 39.84], [-8.75, -0.92, 38.94], [-6.85, 1.04, 38.44], [-7.44, -0.6, 37.54], [-8.54, 0.72, 36.61], [-6.1, -0.27, 36.18], [-5.51, 1.39, 35.25], [-8.74, -0.92, 34.4], [-6.85, 1.12, 33.86], [-7.45, -0.57, 33.04], [-8.55, 0.75, 32.11], [-6.31, -0.27, 31.56], [-5.66, 1.41, 30.6], [-8.66, -0.84, 29.67], [-11.43, 0.01, 43.12], [-11.71, -1.57, 42.13], [-12.96, -0.29, 41.28], [-10.5, -1.27, 40.74], [-9.89, 0.38, 39.84], [-4.95, 3.01, 38.94], [-11.19, 0.06, 38.44], [-11.77, -1.59, 37.54], [-12.88, -0.26, 36.61], [-10.44, -1.25, 36.18], [-9.87, 0.39, 35.25], [-4.92, 3.03, 34.32], [-11.16, -0.01, 33.84], [-3.62, 3.27, 32.89], [-12.85, -0.29, 32.02], [-10.47, -1.46, 31.38], [-9.78, 0.25, 30.79], [-4.22, 2.42, 29.58], [-2.21, -0.97, 43.12], [-7.92, 2.37, 42.13], [-3.75, -1.27, 41.28], [-6.7, 2.67, 40.74], [-6.1, 4.32, 39.84], [-9.29, 2.03, 38.94], [-1.97, -0.92, 38.44], [-7.98, 2.35, 37.54], [-3.66, -1.25, 36.61], [-6.64, 2.68, 36.18], [-6.06, 4.32, 35.26], [-9.28, 2.05, 34.32], [-1.94, -0.87, 33.85], [-7.99, 2.42, 32.93], [-3.77, -1.22, 31.98], [-6.72, 2.76, 31.49], [-6.01, 4.42, 30.66], [-9.28, 2.06, 29.79], [-6.55, -1.95, 43.12], [-6.83, -3.53, 42.13], [-8.08, -2.26, 41.28], [-5.62, -3.23, 40.74], [-5.01, -1.58, 39.84], [-8.2, -3.87, 38.94], [-6.31, -1.91, 38.44], [-6.89, -3.55, 37.54], [-8.0, -2.23, 36.61], [-5.56, -3.22, 36.18], [-4.97, -1.57, 35.26], [-8.19, -3.88, 34.38], [-6.3, -1.89, 33.91], [-6.89, -3.57, 33.02], [-8.02, -2.23, 32.21], [-10.94, 1.57, 31.73], [-5.2, -1.66, 30.8], [-6.9, -2.68, 29.76]], "largest_force_eV_per_A": 0.111}, "notes_on_the_results": {"known_limit": "The crystals have begun to react or mix, which the values include, where atoms have lost at least half of their shortest bonds to their own crystal and are bonded to the other: 1 O of RuO₂ (from Ru to P). Against measurements of liquid metals on crystals with a gap, this method's works of separation did worse than predicting no change. They are those of ideal, clean faces, and can be many times the measured ones, above all on diamond, SiC and nitrides.", "warnings": ["Alone, the slab of FeP₂ has states deep in its gap, as a face that isn't fully reconstructed does. Its bare levels, the dipole and the work may therefore be far from a real surface's.", "The Fermi level has reached r²SCAN's own conduction band, whose carriers hold it back, so the barriers are less sure. The edges are read just behind the relaxed atoms.", "The interface has rearranged, moving an atom of O in RuO₂ by 1.8 Å. The work includes that, and another search could end elsewhere."]}, "run_times": ["structure search with the learned potential PET-MAD and D3 (210 atoms): 472 s on 16 vCPUs (AMD EPYC).", "r²SCAN+rVV10 potentials and edges of a bulk crystal in our DFT code (6 atoms): 7 s on 16 vCPUs (AMD EPYC).", "HSE06 band edges of a bulk crystal in our DFT code (6 atoms): 6 s on 16 vCPUs (AMD EPYC).", "r²SCAN+rVV10 relaxation of a slab in our DFT code, 3 runs (90 to 210 atoms): 130 to 693 s each on 16 vCPUs (AMD EPYC).", "r²SCAN+rVV10 single point of a slab in our DFT code (210 atoms): 325 s on 60 vCPUs (AMD EPYC).", "r²SCAN+rVV10 single point of a slab in our DFT code, 2 runs (90 to 120 atoms): 141 to 158 s each on 16 vCPUs (AMD EPYC, Intel Xeon)."]}